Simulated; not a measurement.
{"formula": "Li7AsN4", "space_group": "P4_2/nmc", "property": "effective masses", "method": {"name": "r²SCAN without spin–orbit coupling or phonons, as the bare bands' conductivity masses, averaged over each edge's carriers at 300 K", "program": "The DFT code and BoltzTraP2 26.3.1", "known_error": "In our tests against HSE06 with spin–orbit coupling, r²SCAN's mean masses were 8% off for the electrons of 12 semiconductors and 13% off for the holes of nine, which were mostly too light."}, "notes": ["A carrier's mass is the harmonic mean over directions.", "The distance to the next band is the least at one k-point, among the states within 0.1 eV of the edge.", "The remaining notes are on the crystal's structure and ground state.", "The gap in r²SCAN is typically 20 to 30% too narrow, by our tests."], "structure": {"origin_choice": 2, "cell": {"a": 6.701, "c": 4.83}, "sites": [["Li", "2a", 0.75, 0.25, 0.75], ["Li", "4d", 0.25, 0.25, 0.1527], ["Li", "8f", 0.0136, 0.9864, 0.25], ["As", "2b", 0.75, 0.25, 0.25], ["N", "8g", 0.25, 0.5241, 0.9631]], "relaxed_in": "r²SCAN", "starting_structure": "a guess, made by putting other elements into another crystal's structure, and relaxing or resizing it with learned potentials"}, "values": {"electron_mass_mₑ": 0.47, "electron_masses_by_direction_mₑ": {"in the ab plane": 0.36, "along c": 1.2}, "electron_density_of_states_mass_mₑ": 0.53, "effective_density_of_conduction_states_at_300_K_per_cm3": 9.8e+18, "conduction_bottom_at": "Γ", "distance_to_the_next_conduction_band_eV": 0.15, "hole_mass_mₑ": 1.8, "hole_masses_by_direction_mₑ": {"in the ab plane": 1.3, "along c": 5.0}, "hole_density_of_states_mass_mₑ": 2.0, "effective_density_of_valence_states_at_300_K_per_cm3": 7.2e+19, "valence_top_at": "Γ", "distance_to_the_next_valence_band_eV": 0.3}, "ground_state": {"method": "r²SCAN", "program": "dft", "energy_above_hull_meV_per_atom": 0, "magnetic_order": "none"}, "run_times": {"this_property": ["r²SCAN single point with band energies (24 atoms, 48 k-points, bands at 36 k-points): 21 s on 4 vCPUs (Intel Xeon).", "r²SCAN single point with band energies, 5 runs (24 atoms, 48 k-points): from 9 s (bands at 55 k-points) to 31 s (bands at 320 k-points) on 16 vCPUs (Intel Xeon), summing to 82 s.", "BoltzTraP2, band interpolation and Boltzmann transport (24 atoms, 8 bands, 224 irreducible k-points): 10 s on 4 vCPUs (AMD EPYC).", "Together these used 24 vCPU-minutes."]}}